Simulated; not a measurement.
{"formula": "SrCuGe", "space_group": "P-6m2", "property": "orbital make-up of the electronic states", "method": {"name": "r²SCAN, with Löwdin's projections of the states", "program": "our DFT code", "known_error": "In our tests on 61 crystals, our DFT code and VASP agreed within 0.05 eV on a centre and 1 point on a share nine times in ten, but another choice of orbitals often changes a share by 10 to 60% of itself, and typically moves a centre by 0.1 eV, or by 0.3 for an early metal's d and 0.7 for a metal's p."}, "notes": ["Our DFT code projects the states on free atoms' orbitals, made orthogonal by Löwdin's method, and our own script averages over energy, so counts and shares are approximate.", "A shell's centre is the mean energy of the middle 80% of its filled states, over all its element's atoms, and its marks are the means around their 10% and 90% points. Its count includes its share of the bonds, so a formally empty shell has one too.", "Energies are from the Fermi level, and states are counted down to −12 eV, or −17 for Ge 4s and Ge 4p. A shell may have gaps between its marks, so its centre is a mean and needn't be a level. Weight in a distant band can pull a mark far out, and the centre too.", "Densities of states are of both spins, and are converged to about 5%, except beside narrow peaks and in dips. Those at the Fermi level are averaged over about 0.1 eV, so beside a steep edge they take in its tail.", "The rest of the states lies in shells that aren't named, such as most elements' outer s, or in no orbital, as between the atoms. Most metals' empty p shells aren't projected on, so their neighbours' counts and shares take in part of that weight.", "The empty d shell of Sr is projected on for the shares, and not for the counts.", "The d shell of Sr is wide enough to take in part of the neighbours' states, so its weight at the Fermi level can be too high."], "caution": "The crystal's structure or ground state is in some doubt; see the notes after the results.", "structure": {"cell": {"a": 4.173, "c": 4.64}, "sites": [["Sr", "1a", 0, 0, 0], ["Cu", "1d", "1/3", "2/3", 0.5], ["Ge", "1f", "2/3", "1/3", 0.5]], "relaxed_in": "r²SCAN", "starting_structure": "a guess, made by putting other elements into a known structure and scaling its cell"}, "values": {"filled_shells": {"Cu 3d": {"electrons_per_atom": 9.7, "centre_eV": -2.95, "lower_mark_eV": -3.5, "upper_mark_eV": -2.3}, "Ge 4s": {"electrons_per_atom": 1.7, "centre_eV": -8.11, "lower_mark_eV": -9.0, "upper_mark_eV": -3.8}, "Ge 4p": {"electrons_per_atom": 3.8, "centre_eV": -1.8, "lower_mark_eV": -4.0, "upper_mark_eV": -0.2}}, "states_at_the_fermi_level_per_eV_per_atom": 0.59, "mean_states_per_eV_per_atom_in_ranges_from_the_fermi_level": {"−1.5 to 0 eV": 0.66, "−0.3 to 0 eV": 0.74, "0 to 0.3 eV": 0.42, "0 to 1.5 eV": 0.35}, "shares_at_the_fermi_level_percent": {"Ge 4p": 56, "Sr 4d": 25, "Cu 3d": 12, "Ge 4s": 1, "the rest": 6}, "states_at_the_fermi_level_per_eV_per_atom_of_its_element": {"Sr 4d": 0.44, "Cu 3d": 0.2, "Ge 4s": 0.021, "Ge 4p": 0.99}}, "ground_state": {"method": "r²SCAN", "program": "our DFT code", "energy_above_hull_meV_per_atom": 21, "magnetic_order": "none"}, "notes_on_the_results": {"notes": ["Within 1.5 eV of the Fermi level the density of states, per eV and atom and averaged over about 0.1 eV, is highest (0.89) at −0.50 eV. It stays above half of that from −1.43 to +0.13 eV. Within 1.5 eV of the Fermi level it is lowest (0.24) at +0.50 eV.", "The remaining notes are on the crystal's structure and ground state.", "The crystal's relaxation moved far from the starting structure."]}, "run_times": {"this_property": ["Our DFT code, r²SCAN single point with density of states, 2 runs (3 atoms, 800 k-points, 4,536-point k-mesh for the density of states): 28 to 30 s each on 4 vCPUs (AMD EPYC).", "Of these, the runs added for the analysis of the shells (methods run: r²SCAN) used 2.0 vCPU-minutes.", "Of these, the runs added for the analysis of the Fermi level (methods run: r²SCAN) used 1.9 vCPU-minutes.", "A calculation may also rest on runs that weren't added for it."]}}